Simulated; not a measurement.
{"series": "Ordered monolayers: O–H* + R–Si(OH)₃ → O–Si(OH)₂R* + H₂O; hydroxylated monoclinic HfO₂(-111), with 2.3 terminal OH and 2.3 bridging OH per nm²; 4.58 molecules per nm²", "what_changes": "the tail", "about": "These values are gathered from the members' own records, and the series may have further members that aren't given here. A pair of members is compared in the methods that have both. The methods disagree on it if two put it in opposite orders, each by more than any stated margin, and it's otherwise too close to tell if one is within that margin. Signs are counted likewise. A percentage is null where the mean size is within the margin. Agreement between methods doesn't show that they're right.", "quantities": [{"quantity": "the energy of the equation, per molecule, in eV", "members": [{"member": "R = butyl", "rev-vdW-DF2": -1.37, "r²SCAN+rVV10": -1.48, "optB88-vdW": -1.58, "BEEF-vdW": -0.84}, {"member": "R = octyl", "rev-vdW-DF2": -1.62, "r²SCAN+rVV10": -1.73, "optB88-vdW": -1.94, "BEEF-vdW": -1.03}, {"member": "R = dodecyl", "rev-vdW-DF2": -1.9, "r²SCAN+rVV10": -2.03, "optB88-vdW": -2.37, "BEEF-vdW": -1.02}, {"member": "R = octadecyl", "rev-vdW-DF2": -2.41, "r²SCAN+rVV10": -2.55, "optB88-vdW": -3.1, "BEEF-vdW": -1.3}], "agreement": {"margin": 0.1, "r²SCAN+rVV10 against rev-vdW-DF2": {"on_each_member's_sign": {"agree": 4, "disagree": 0}, "on_each_pair's_order": {"agree": 6, "disagree": 0}, "mean_difference": -0.122, "mean_absolute_difference_as_percent_of_the_mean_size": 6.7, "mean_absolute_difference_in_changes_between_members_as_percent_of_their_mean_size": 3.2}, "optB88-vdW against rev-vdW-DF2": {"on_each_member's_sign": {"agree": 4, "disagree": 0}, "on_each_pair's_order": {"agree": 6, "disagree": 0}, "mean_difference": -0.422, "mean_absolute_difference_as_percent_of_the_mean_size": 23.2, "mean_absolute_difference_in_changes_between_members_as_percent_of_their_mean_size": 46.8}, "BEEF-vdW against rev-vdW-DF2": {"on_each_member's_sign": {"agree": 4, "disagree": 0}, "on_each_pair's_order": {"agree": 5, "disagree": 0, "too_close_to_tell": 1}, "mean_difference": 0.778, "mean_absolute_difference_as_percent_of_the_mean_size": 42.6, "mean_absolute_difference_in_changes_between_members_as_percent_of_their_mean_size": 59.7}}}, {"quantity": "the change of work function, in eV"}]}